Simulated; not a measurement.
{"material": "R-3m RbLaSe₂(10-14) on Pm-3m Ca₃PN(110)", "family": "junctions of semiconductors and insulators", "design": {"substrate": "Ca3PN", "film": "RbLaSe2", "fit": 1}, "method": "One abrupt interface between two stoichiometric slabs in vacuum, at 0 K, with the film strained to the substrate. Indices are on the axes of each space group's standard setting. Each crystal was relaxed beforehand in r²SCAN+rVV10 in VASP. The learned potential PET-MAD ranked its faces and endings, and with D3 chose the arrangement, and but for magnetic metals and some other magnets set the film's thinning and inner displacements and each slab's far face, which DFT holds as they are. r²SCAN+rVV10 in our DFT code (PAW, 480 eV, dipole correction) relaxed up to 6 Å on each side of the interface, and the same atoms of each slab alone, for up to three pairs of endings. The values are those of the pair with the highest work of separation less the cost of its two cuts, which is the potential's less what the bare slabs gain in DFT. Band edges are those of the unstrained bulk crystals in HSE06, plus any spin–orbit shift from r²SCAN in VASP, lined up by the atoms' potentials in each slab's middle, and followed to the interface along any field there.", "check_against_measurements": {"summary": "The valence offsets were compared with published measurements on 103 pairs, whatever face was measured, and the conduction offsets on 40, many of them derived from measured gaps. They were 0.91 and 0.93 eV off (root mean square). Half of the valence offsets were within 0.38 eV, but 19 missed by over 1 eV, and the worst by 3.9 eV. Sorted afterwards, those with a face that is said to be made neutral by a partly filled plane, or with a warning of a field, did no better than predicting no change, and those with a gap of over 6 eV were about 1.2 eV off. The work and the dipole are unchecked. About a fifth of the library was added after this comparison: most of its magnets, ordered alloys and semimetals, every crystal of over 24 atoms, and those with Pr, Nd or a noble gas.", "properties": {"valence offset": {"bar": "missed, with a mean error in a change of 0.92 eV, against a bar of 0.35 and 1.76 for predicting no change", "least_change_taken_as_resolved": "0.95 eV"}, "conduction offset": {"bar": "missed, with a mean error in a change of 0.70 eV, against a bar of 0.35 and 1.42 for predicting no change", "least_change_taken_as_resolved": "0.95 eV"}}}, "known_limit": "Our DFT code often warns that a k-mesh, which is shifted off Γ, lacks the crystal's symmetry. For 107 bulk crystals with that warning, the HSE06 gaps were within 0.1 eV of VASP's. Its effect on the slabs is untested.", "warnings": ["Nothing tests how far the two crystals would react in time, or whether this interface could be grown. Other faces, endings or oxygen contents can give very different values."], "caution": "Some of these results are doubtful; see the notes after them.", "substrate": {"formula": "Ca3PN", "space_group": "Pm-3m", "lattice_lengths_A": [4.697, 4.697, 4.697], "face": "(110)", "cells_in_the_ending": 1, "outer_planes_before_relaxing": "Ca, CaPN at 1.7 Å (the cut goes through a plane of Ca₂, and leaves it partly filled, with Ca)", "on_the_relaxed_bare_face": "each element's outermost atom lies at a depth of 0.0 Å for Ca, 1.0 Å for N and 1.3 Å for P", "hse06_gap_eV": 1.62, "r2scan_rvv10_gap_without_spin_orbit_coupling_eV": 1.11, "spin_orbit_coupling_included": false, "bare_ionisation_energy_eV": 2.17, "bare_electron_affinity_eV": 0.55}, "film": {"formula": "RbLaSe2", "space_group": "R-3m", "lattice_lengths_A": [4.443, 4.443, 23.658], "face": "(10-14)", "cells_in_the_ending": 1, "outer_planes_before_relaxing": "RbLaSe, Se at 0.4 Å", "on_the_relaxed_bare_face": "each element's outermost atom lies at a depth of 0.0 Å for Se, 0.0 Å for Rb and 0.3 Å for La", "note": "The lattice lengths are the unstrained crystal's, and the bare levels the strained film's.", "hse06_gap_eV": 2.87, "r2scan_rvv10_gap_without_spin_orbit_coupling_eV": 2.58, "spin_orbit_coupling_included": true, "bare_ionisation_energy_eV": 5.04, "bare_electron_affinity_eV": 2.17}, "fit": "3 cells of RbLaSe₂(10-14) on 4 of Ca₃PN(110), with [20-2-1] along [001], in 124.8 Å² and 212 atoms; the film is strained by −0.1% and −0.3% in the plane and +0.3% along its normal", "values": {"valence_offset_eV": -2.68, "conduction_offset_eV": -1.43, "work_of_separation_J_per_m2": 0.49, "shortest_distance_across_A": 2.9, "interface_dipole_eV": 0.19, "alignment": "staggered (type II), with the lower conduction edge in RbLaSe₂ and the higher valence edge in Ca₃PN"}, "standard_errors": {"valence_offset_eV": 0.2, "conduction_offset_eV": 0.2, "interface_dipole_eV": 0.2}, "definitions": {"valence_offset_eV": "The film's valence edge less the substrate's.", "conduction_offset_eV": "The film's conduction edge less the substrate's.", "work_of_separation_J_per_m2": "The energy to part the interface into two relaxed slabs, with the film still strained.", "shortest_distance_across_A": "The shortest distance between an atom of the substrate and one of the film.", "interface_dipole_eV": "How far joining raises the film's levels against the substrate's, from where a common vacuum level puts them.", "standard_errors": "Rough allowances for tied endings, a field in a slab, charge in r²SCAN's bands or a semimetal's gap on the k-mesh. They aren't statistical, and leave out the method's own error."}, "search": ["the learned potential PET-MAD, with D3's dispersion, relaxed 32 placings, and has a work of separation of 0.62 J/m² for this one", "Ca₃PN ends, before relaxing and in one cell of its face, in Ca, CaPN at 1.7 Å (the cut goes through a plane of Ca₂, and leaves it partly filled, with Ca)", "RbLaSe₂ ends, before relaxing and in one cell of its face, in RbLaSe, Se at 0.4 Å"], "other_endings": [], "bonding": "shortest distance across 2.90 Å (Se–Ca, the film's atom first); contacts within 1.17 times their covalent radii and 0.7 Å of both atoms' shortest: Se–Ca 3.2 per nm² at 2.90–3.10 Å, Rb–Ca 2.4 per nm² at 3.60–3.98 Å, Rb–P 0.8 per nm² at 3.60 Å, La–Ca 2.4 per nm² at 3.73–4.06 Å", "structure": {"cell_A": [[9.395, 0.0, 0.0], [0.0, 13.286, 0.0], [0.0, 0.0, 56.0]], "symbols": "Ca Ca P N Ca Ca Ca P N Ca Ca Ca P N Ca Ca Ca P N Ca Ca Ca P N Ca Ca Ca P N Ca Ca Ca P N Ca Ca Ca P N Ca Ca Ca P N Ca Ca Ca P N Ca Ca Ca P N Ca Ca Ca P N Ca Ca Ca P N Ca Ca Ca P N Ca Ca Ca P N Ca Ca Ca P N Ca Ca Ca P N Ca Ca Ca P N Ca Ca Ca P N Ca Ca Ca P N Ca Ca Ca P N Ca Ca Ca P N Ca Ca Ca P N Ca Ca Ca P N Ca Ca Ca P N Ca Ca Ca P N Ca Ca Ca P N Ca Ca Ca P N Ca Se Rb La Se Se Rb La Se Se Rb La Se Se Rb La Se Se Rb La Se Se Rb La Se Se Rb La Se Se Rb La Se Se Rb La Se Se Rb La Se Se Rb La Se Se Rb La Se Se Rb La Se Se Rb La Se Se Rb La Se Se Rb La Se Se Rb La Se Se Rb La Se", "substrate_atoms": 140, "positions_from_the_learned_potential_A": [[2.34, 5.43, 7.41], [9.39, 3.08, 8.44], [9.39, 13.17, 8.75], [2.34, 3.47, 8.47], [2.35, 1.42, 9.93], [2.35, 4.7, 10.43], [9.39, 0.04, 11.83], [9.39, 3.27, 11.9], [2.35, 13.27, 11.82], [2.35, 4.98, 13.48], [2.35, 1.66, 13.48], [0.0, 3.32, 15.14], [0.0, 0.0, 15.14], [2.35, 3.32, 15.14], [2.35, 1.66, 16.8], [2.35, 4.98, 16.8], [0.0, 0.0, 18.46], [0.0, 3.32, 18.46], [2.35, 0.0, 18.46], [2.35, 4.98, 20.12], [2.35, 1.66, 20.12], [0.0, 3.32, 21.78], [0.0, 0.0, 21.78], [2.35, 3.32, 21.78], [2.35, 1.66, 23.44], [2.35, 4.98, 23.44], [9.39, 0.25, 25.04], [0.0, 3.25, 24.79], [2.32, 13.26, 25.12], [1.99, 4.59, 26.47], [2.44, 1.3, 27.09], [0.07, 2.54, 28.95], [9.35, 12.96, 28.22], [2.25, 3.33, 28.38], [2.21, 5.33, 29.5], [2.34, 12.08, 7.41], [9.39, 9.73, 8.44], [9.39, 6.52, 8.75], [2.34, 10.11, 8.47], [2.35, 8.06, 9.93], [2.35, 11.34, 10.43], [9.39, 6.69, 11.83], [9.39, 9.92, 11.9], [2.35, 6.62, 11.82], [2.35, 11.63, 13.48], [2.35, 8.3, 13.48], [0.0, 9.96, 15.14], [0.0, 6.64, 15.14], [2.35, 9.96, 15.14], [2.35, 8.3, 16.8], [2.35, 11.63, 16.8], [0.0, 6.64, 18.46], [0.0, 9.96, 18.46], [2.35, 6.64, 18.46], [2.35, 11.63, 20.12], [2.35, 8.3, 20.12], [0.0, 9.96, 21.78], [0.0, 6.64, 21.78], [2.35, 9.96, 21.78], [2.35, 8.3, 23.44], [2.35, 11.63, 23.44], [9.39, 6.92, 25.07], [9.38, 9.92, 24.79], [2.32, 6.59, 25.13], [2.0, 11.27, 26.41], [2.43, 7.95, 27.11], [0.04, 9.62, 28.69], [9.37, 6.65, 28.23], [2.35, 10.02, 28.25], [2.33, 11.9, 29.53], [7.04, 5.43, 7.41], [4.69, 3.08, 8.44], [4.69, 13.17, 8.75], [7.04, 3.47, 8.47], [7.05, 1.42, 9.93], [7.05, 4.7, 10.43], [4.7, 0.04, 11.83], [4.69, 3.27, 11.9], [7.04, 13.27, 11.82], [7.05, 4.98, 13.48], [7.05, 1.66, 13.48], [4.7, 3.32, 15.14], [4.7, 0.0, 15.14], [7.05, 3.32, 15.14], [7.05, 1.66, 16.8], [7.05, 4.98, 16.8], [4.7, 0.0, 18.46], [4.7, 3.32, 18.46], [7.05, 0.0, 18.46], [7.05, 4.98, 20.12], [7.05, 1.66, 20.12], [4.7, 3.32, 21.78], [4.7, 0.0, 21.78], [7.05, 3.32, 21.78], [7.05, 1.66, 23.44], [7.05, 4.98, 23.44], [4.7, 13.16, 25.18], [4.69, 3.28, 25.04], [7.07, 13.26, 25.13], [7.46, 4.6, 26.52], [6.98, 1.28, 27.15], [4.7, 3.36, 28.14], [4.69, 13.07, 28.26], [7.19, 3.33, 28.45], [7.12, 5.33, 29.55], [7.04, 12.08, 7.41], [4.69, 9.73, 8.44], [4.69, 6.52, 8.75], [7.04, 10.11, 8.47], [7.05, 8.06, 9.93], [7.05, 11.34, 10.43], [4.7, 6.69, 11.83], [4.69, 9.92, 11.9], [7.04, 6.62, 11.82], [7.05, 11.63, 13.48], [7.05, 8.3, 13.48], [4.7, 9.96, 15.14], [4.7, 6.64, 15.14], [7.05, 9.96, 15.14], [7.05, 8.3, 16.8], [7.05, 11.63, 16.8], [4.7, 6.64, 18.46], [4.7, 9.96, 18.46], [7.05, 6.64, 18.46], [7.05, 11.63, 20.12], [7.05, 8.3, 20.12], [4.7, 9.96, 21.78], [4.7, 6.64, 21.78], [7.05, 9.96, 21.78], [7.05, 8.3, 23.44], [7.05, 11.63, 23.44], [4.7, 6.43, 25.24], [4.69, 9.98, 24.94], [7.07, 6.58, 25.14], [7.39, 11.28, 26.45], [6.96, 7.95, 27.13], [4.68, 10.1, 27.92], [4.68, 6.37, 28.3], [7.06, 9.99, 28.31], [6.96, 11.8, 29.6], [6.0, 3.66, 48.59], [3.3, 1.44, 48.52], [7.89, 1.45, 48.22], [0.6, 3.66, 48.21], [8.04, 1.44, 45.31], [5.38, 3.66, 45.21], [0.73, 3.66, 45.22], [2.76, 1.44, 45.02], [0.73, 3.65, 42.18], [7.47, 1.44, 41.98], [2.78, 1.44, 41.98], [4.83, 3.66, 41.78], [2.82, 1.44, 38.94], [0.17, 3.66, 38.75], [4.87, 3.65, 38.74], [6.92, 1.44, 38.55], [4.9, 3.66, 35.65], [2.29, 1.45, 35.58], [6.93, 1.43, 35.58], [9.02, 3.67, 35.48], [7.11, 1.45, 32.49], [4.42, 12.7, 32.37], [9.16, 12.6, 32.53], [1.66, 1.48, 31.92], [6.0, 8.09, 48.59], [3.3, 5.87, 48.52], [7.89, 5.88, 48.22], [0.6, 8.09, 48.21], [8.04, 5.87, 45.31], [5.38, 8.08, 45.21], [0.73, 8.09, 45.22], [2.76, 5.87, 45.02], [0.73, 8.08, 42.18], [7.47, 5.87, 41.98], [2.78, 5.87, 41.98], [4.83, 8.09, 41.78], [2.82, 5.87, 38.94], [0.17, 8.09, 38.75], [4.87, 8.08, 38.74], [6.92, 5.87, 38.55], [4.91, 8.1, 35.64], [2.3, 5.92, 35.62], [6.89, 5.9, 35.56], [9.0, 8.1, 35.26], [7.08, 5.82, 32.44], [4.43, 3.55, 32.23], [9.16, 3.62, 32.66], [1.75, 5.85, 32.3], [6.0, 12.52, 48.59], [3.3, 10.3, 48.52], [7.89, 10.31, 48.22], [0.6, 12.52, 48.21], [8.04, 10.3, 45.31], [5.38, 12.51, 45.21], [0.73, 12.51, 45.22], [2.76, 10.3, 45.02], [0.73, 12.51, 42.18], [7.47, 10.3, 41.98], [2.78, 10.3, 41.98], [4.83, 12.52, 41.78], [2.82, 10.3, 38.94], [0.17, 12.51, 38.75], [4.87, 12.51, 38.74], [6.92, 10.3, 38.55], [4.89, 12.52, 35.67], [2.3, 10.26, 35.49], [6.92, 10.3, 35.53], [9.04, 12.5, 35.41], [7.07, 10.41, 32.35], [4.45, 8.15, 31.52], [9.11, 8.05, 32.35], [1.6, 10.32, 31.92]], "relaxed_positions_A": [[2.34, 5.43, 7.41], [9.39, 3.08, 8.44], [9.39, 13.17, 8.75], [2.34, 3.47, 8.47], [2.35, 1.42, 9.93], [2.35, 4.7, 10.43], [9.39, 0.04, 11.83], [9.39, 3.27, 11.9], [2.35, 13.27, 11.82], [2.35, 4.98, 13.48], [2.35, 1.66, 13.48], [0.0, 3.32, 15.14], [0.0, 0.0, 15.14], [2.35, 3.32, 15.14], [2.35, 1.66, 16.8], [2.35, 4.98, 16.8], [0.0, 0.0, 18.46], [0.0, 3.32, 18.46], [2.35, 0.0, 18.46], [2.35, 4.98, 20.12], [2.35, 1.66, 20.12], [0.0, 3.32, 21.78], [0.0, 0.0, 21.78], [2.35, 3.32, 21.78], [2.35, 1.66, 23.44], [2.35, 4.98, 23.44], [9.39, 0.2, 25.03], [0.0, 3.24, 24.87], [2.32, 13.26, 25.14], [2.04, 4.58, 26.48], [2.44, 1.3, 27.09], [0.05, 2.61, 28.88], [9.34, 12.96, 28.34], [2.26, 3.37, 28.43], [2.21, 5.37, 29.52], [2.34, 12.08, 7.41], [9.39, 9.73, 8.44], [9.39, 6.52, 8.75], [2.34, 10.11, 8.47], [2.35, 8.06, 9.93], [2.35, 11.34, 10.43], [9.39, 6.69, 11.83], [9.39, 9.92, 11.9], [2.35, 6.62, 11.82], [2.35, 11.63, 13.48], [2.35, 8.3, 13.48], [0.0, 9.96, 15.14], [0.0, 6.64, 15.14], [2.35, 9.96, 15.14], [2.35, 8.3, 16.8], [2.35, 11.63, 16.8], [0.0, 6.64, 18.46], [0.0, 9.96, 18.46], [2.35, 6.64, 18.46], [2.35, 11.63, 20.12], [2.35, 8.3, 20.12], [0.0, 9.96, 21.78], [0.0, 6.64, 21.78], [2.35, 9.96, 21.78], [2.35, 8.3, 23.44], [2.35, 11.63, 23.44], [9.39, 6.86, 25.05], [9.39, 9.91, 24.91], [2.32, 6.57, 25.16], [2.1, 11.28, 26.42], [2.41, 7.95, 27.1], [0.01, 9.68, 28.49], [9.35, 6.69, 28.34], [2.36, 10.01, 28.29], [2.33, 11.85, 29.56], [7.04, 5.43, 7.41], [4.69, 3.08, 8.44], [4.69, 13.17, 8.75], [7.04, 3.47, 8.47], [7.05, 1.42, 9.93], [7.05, 4.7, 10.43], [4.7, 0.04, 11.83], [4.69, 3.27, 11.9], [7.04, 13.27, 11.82], [7.05, 4.98, 13.48], [7.05, 1.66, 13.48], [4.7, 3.32, 15.14], [4.7, 0.0, 15.14], [7.05, 3.32, 15.14], [7.05, 1.66, 16.8], [7.05, 4.98, 16.8], [4.7, 0.0, 18.46], [4.7, 3.32, 18.46], [7.05, 0.0, 18.46], [7.05, 4.98, 20.12], [7.05, 1.66, 20.12], [4.7, 3.32, 21.78], [4.7, 0.0, 21.78], [7.05, 3.32, 21.78], [7.05, 1.66, 23.44], [7.05, 4.98, 23.44], [4.7, 13.2, 25.16], [4.7, 3.24, 25.12], [7.07, 13.25, 25.15], [7.39, 4.6, 26.52], [6.97, 1.29, 27.14], [4.69, 3.35, 28.2], [4.69, 13.06, 28.31], [7.17, 3.38, 28.5], [7.09, 5.38, 29.56], [7.04, 12.08, 7.41], [4.69, 9.73, 8.44], [4.69, 6.52, 8.75], [7.04, 10.11, 8.47], [7.05, 8.06, 9.93], [7.05, 11.34, 10.43], [4.7, 6.69, 11.83], [4.69, 9.92, 11.9], [7.04, 6.62, 11.82], [7.05, 11.63, 13.48], [7.05, 8.3, 13.48], [4.7, 9.96, 15.14], [4.7, 6.64, 15.14], [7.05, 9.96, 15.14], [7.05, 8.3, 16.8], [7.05, 11.63, 16.8], [4.7, 6.64, 18.46], [4.7, 9.96, 18.46], [7.05, 6.64, 18.46], [7.05, 11.63, 20.12], [7.05, 8.3, 20.12], [4.7, 9.96, 21.78], [4.7, 6.64, 21.78], [7.05, 9.96, 21.78], [7.05, 8.3, 23.44], [7.05, 11.63, 23.44], [4.7, 6.46, 25.22], [4.7, 9.95, 24.99], [7.07, 6.56, 25.16], [7.3, 11.3, 26.46], [6.96, 7.95, 27.11], [4.68, 10.04, 27.98], [4.67, 6.4, 28.32], [7.03, 10.0, 28.34], [6.95, 11.79, 29.62], [6.01, 3.7, 48.61], [3.31, 1.49, 48.53], [7.9, 1.49, 48.23], [0.61, 3.7, 48.23], [8.05, 1.49, 45.33], [5.39, 3.7, 45.22], [0.74, 3.7, 45.23], [2.77, 1.48, 45.04], [0.74, 3.7, 42.2], [7.48, 1.49, 42.0], [2.79, 1.48, 42.0], [4.84, 3.7, 41.8], [2.83, 1.48, 38.96], [0.18, 3.7, 38.76], [4.88, 3.7, 38.76], [6.93, 1.49, 38.56], [4.91, 3.7, 35.71], [2.29, 1.49, 35.56], [6.94, 1.47, 35.57], [9.02, 3.71, 35.5], [7.12, 1.49, 32.57], [4.43, 12.74, 32.34], [9.19, 12.65, 32.48], [1.69, 1.53, 32.08], [6.01, 8.13, 48.61], [3.31, 5.92, 48.53], [7.9, 5.92, 48.23], [0.61, 8.13, 48.23], [8.05, 5.92, 45.33], [5.39, 8.13, 45.22], [0.74, 8.13, 45.23], [2.77, 5.91, 45.04], [0.74, 8.13, 42.2], [7.48, 5.92, 42.0], [2.79, 5.91, 42.0], [4.84, 8.13, 41.8], [2.83, 5.91, 38.96], [0.18, 8.13, 38.76], [4.88, 8.13, 38.76], [6.93, 5.92, 38.56], [4.93, 8.14, 35.71], [2.31, 5.96, 35.6], [6.92, 5.95, 35.53], [9.0, 8.13, 35.22], [7.07, 5.88, 32.48], [4.44, 3.59, 32.17], [9.17, 3.67, 32.64], [1.76, 5.89, 32.34], [6.01, 12.56, 48.61], [3.31, 10.35, 48.53], [7.9, 10.35, 48.23], [0.61, 12.56, 48.23], [8.05, 10.34, 45.33], [5.39, 12.56, 45.22], [0.74, 12.56, 45.23], [2.77, 10.34, 45.04], [0.74, 12.55, 42.2], [7.48, 10.34, 42.0], [2.79, 10.34, 42.0], [4.84, 12.56, 41.8], [2.83, 10.34, 38.96], [0.18, 12.56, 38.76], [4.88, 12.56, 38.76], [6.93, 10.35, 38.56], [4.91, 12.55, 35.72], [2.3, 10.29, 35.47], [6.95, 10.33, 35.48], [9.04, 12.55, 35.42], [7.08, 10.44, 32.41], [4.43, 8.19, 31.43], [9.14, 8.09, 32.22], [1.68, 10.38, 32.06]], "largest_force_eV_per_A": 0.044}, "notes_on_the_results": {"warnings": ["Ca₃PN's bare levels, and so the dipole, are those of its partly filled plane, and may be far from a real surface's. So may the line-up, where the crystals hardly bond.", "In r²SCAN's narrower gaps the two crystals' bands overlap, so charge that passes between them may make the offsets too small."]}, "run_times": ["structure search with the learned potential PET-MAD and D3 (212 atoms): 462 s on 16 vCPUs (AMD EPYC).", "r²SCAN+rVV10 potentials and edges of a bulk crystal in our DFT code, 2 runs (4 to 5 atoms): 4 to 5 s each on 16 vCPUs (AMD EPYC).", "HSE06 band edges of a bulk crystal in our DFT code, 2 runs (4 to 5 atoms): 7 to 10 s each on 16 vCPUs (AMD EPYC).", "r²SCAN+rVV10 relaxation of a slab in our DFT code, 3 runs (72 to 212 atoms): 157 to 3,000 s each on 16 vCPUs (Intel Xeon).", "r²SCAN+rVV10 single point of a slab in our DFT code, 3 runs (72 to 212 atoms): 93 to 429 s each on 16 vCPUs (AMD EPYC, Intel Xeon)."]}